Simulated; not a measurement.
{"material": "C2/c MgGeO₃(110) on F-43m SiC(110)", "family": "junctions of semiconductors and insulators", "design": {"substrate": "SiC", "film": "MgGeO3", "fit": 1}, "method": "One abrupt interface between two stoichiometric slabs in vacuum, at 0 K, with the film strained to the substrate. Indices are on the axes of each space group's standard setting. Each crystal was relaxed beforehand in r²SCAN+rVV10 in VASP. The learned potential PET-MAD ranked its faces and endings, and with D3 chose the arrangement, and but for magnetic metals and some other magnets set the film's thinning and inner displacements and each slab's far face, which DFT holds as they are. r²SCAN+rVV10 in our DFT code (PAW, 480 eV, dipole correction) relaxed up to 6 Å on each side of the interface, and the same atoms of each slab alone, for up to three pairs of endings. The values are those of the pair with the highest work of separation less the cost of its two cuts, which is the potential's less what the bare slabs gain in DFT. Band edges are those of the unstrained bulk crystals in HSE06, plus any spin–orbit shift from r²SCAN in VASP, lined up by the atoms' potentials in each slab's middle, and followed to the interface along any field there.", "check_against_measurements": {"summary": "The valence offsets were compared with published measurements on 103 pairs, whatever face was measured, and the conduction offsets on 40, many of them derived from measured gaps. They were 0.91 and 0.93 eV off (root mean square). Half of the valence offsets were within 0.38 eV, but 19 missed by over 1 eV, and the worst by 3.9 eV. Sorted afterwards, those with a face that is said to be made neutral by a partly filled plane, or with a warning of a field, did no better than predicting no change, and those with a gap of over 6 eV were about 1.2 eV off. The work and the dipole are unchecked. About a fifth of the library was added after this comparison: most of its magnets, ordered alloys and semimetals, every crystal of over 24 atoms, and those with Pr, Nd or a noble gas.", "properties": {"valence offset": {"bar": "missed, with a mean error in a change of 0.92 eV, against a bar of 0.35 and 1.76 for predicting no change", "least_change_taken_as_resolved": "0.95 eV"}, "conduction offset": {"bar": "missed, with a mean error in a change of 0.70 eV, against a bar of 0.35 and 1.42 for predicting no change", "least_change_taken_as_resolved": "0.95 eV"}}}, "known_limit": "Our DFT code often warns that a k-mesh, which is shifted off Γ, lacks the crystal's symmetry. For 107 bulk crystals with that warning, the HSE06 gaps were within 0.1 eV of VASP's. Its effect on the slabs is untested.", "warnings": ["Nothing tests how far the two crystals would react in time, or whether this interface could be grown. Other faces, endings or oxygen contents can give very different values."], "caution": "Some of these results are doubtful; see the notes after them.", "substrate": {"formula": "SiC", "space_group": "F-43m", "lattice_lengths_A": [4.35, 4.35, 4.35], "face": "(110)", "cells_in_the_ending": 1, "outer_planes_before_relaxing": "SiC, SiC at 1.5 Å", "on_the_relaxed_bare_face": "each element's outermost atom lies at a depth of 0.0 Å for C and 0.2 Å for Si", "hse06_gap_eV": 2.22, "r2scan_rvv10_gap_without_spin_orbit_coupling_eV": 1.68, "spin_orbit_coupling_included": false, "bare_ionisation_energy_eV": 6.72, "bare_electron_affinity_eV": 4.5}, "film": {"formula": "MgGeO3", "space_group": "C2/c", "lattice_lengths_A": [9.559, 8.865, 5.145], "face": "(110)", "cells_in_the_ending": 1, "outer_planes_before_relaxing": "O, MgO at 0.6 Å, GeO at 1.2 Å, MgO at 1.6 Å", "on_the_relaxed_bare_face": "each element's outermost atom lies at a depth of 0.0 Å for O, 0.7 Å for Mg and 1.1 Å for Ge", "note": "The lattice lengths are the unstrained crystal's, and the bare levels the strained film's.", "hse06_gap_eV": 4.59, "r2scan_rvv10_gap_without_spin_orbit_coupling_eV": 3.4, "spin_orbit_coupling_included": true, "bare_ionisation_energy_eV": 8.28, "bare_electron_affinity_eV": 3.7}, "fit": "2 cells of MgGeO₃(110) on 5 of SiC(110), with [001] along [1-1-2], in 66.9 Å² and 240 atoms; the film is strained by +3.5% and −2.8% in the plane and +0.3% along its normal", "values": {"valence_offset_eV": -1.65, "conduction_offset_eV": 0.72, "work_of_separation_J_per_m2": 2.39, "shortest_distance_across_A": 1.68, "interface_dipole_eV": -0.08, "alignment": "straddling (type I), with the lower conduction edge in SiC and the higher valence edge in SiC"}, "standard_errors": {}, "definitions": {"valence_offset_eV": "The film's valence edge less the substrate's.", "conduction_offset_eV": "The film's conduction edge less the substrate's.", "work_of_separation_J_per_m2": "The energy to part the interface into two relaxed slabs, with the film still strained.", "shortest_distance_across_A": "The shortest distance between an atom of the substrate and one of the film.", "interface_dipole_eV": "How far joining raises the film's levels against the substrate's, from where a common vacuum level puts them."}, "search": ["the learned potential PET-MAD, with D3's dispersion, relaxed 32 placings, and has a work of separation of 2.03 J/m² for this one", "SiC ends, before relaxing and in one cell of its face, in SiC, SiC at 1.5 Å", "MgGeO₃ ends, before relaxing and in one cell of its face, in O, MgO at 0.6 Å, GeO at 1.2 Å, MgO at 1.6 Å"], "other_endings": [], "bonding": "shortest distance across 1.68 Å (O–Si, the film's atom first); contacts within 1.17 times their covalent radii and 0.7 Å of both atoms' shortest: O–Si 6.0 per nm² at 1.68–1.74 Å, Ge–C 3.0 per nm² at 1.90–1.97 Å, Mg–C 1.5 per nm² at 2.51 Å", "structure": {"cell_A": [[3.076, 4.35, 0.0], [-9.228, 8.701, 0.0], [0.0, 0.0, 51.2]], "symbols": "Si C Si C Si C Si C Si C Si C Si C Si C Si C Si C Si C Si C Si C Si C Si C Si C Si C Si C Si C Si C Si C Si C Si C Si C Si C Si C Si C Si C Si C Si C Si C Si C Si C Si C Si C Si C Si C Si C Si C Si C Si C Si C Si C Si C Si C Si C Si C Si C Si C Si C Si C Si C Si C Si C Si C Si C Si C Si C Si C Si C O Mg O Ge O Mg O O Ge O O Ge O O Mg O Ge O Mg O O Mg O Ge O Mg O O Ge O O Ge O O Mg O Ge O Mg O O Mg O Ge O Mg O O Ge O O Ge O O Mg O Ge O Mg O O Mg O Ge O Mg O O Ge O O Ge O O Mg O Ge O Mg O O Mg O Ge O Mg O O Ge O O Ge O O Mg O Ge O Mg O O Mg O Ge O Mg O O Ge O O Ge O O Mg O Ge O Mg O", "substrate_atoms": 120, "positions_from_the_learned_potential_A": [[-4.62, 10.65, 7.12], [-6.15, 9.83, 6.89], [-6.15, 8.7, 8.36], [-7.69, 7.64, 8.39], [-4.62, 10.87, 9.96], [-6.15, 9.79, 9.94], [-6.15, 8.7, 11.48], [-7.69, 7.62, 11.48], [-4.61, 10.88, 13.02], [-6.15, 9.79, 13.02], [-6.15, 8.7, 14.56], [-7.69, 7.61, 14.56], [-4.61, 10.88, 16.09], [-6.15, 9.79, 16.09], [-6.15, 8.7, 17.63], [-7.69, 7.61, 17.63], [-4.61, 10.88, 19.19], [-6.15, 9.78, 19.18], [-6.15, 8.71, 20.76], [-7.69, 7.6, 20.75], [-4.62, 10.88, 22.33], [-6.16, 9.79, 22.32], [-6.1, 8.62, 23.86], [-7.69, 7.61, 23.94], [-1.54, 6.3, 7.12], [-3.08, 5.48, 6.89], [-3.08, 4.35, 8.36], [-1.54, 7.64, 8.39], [-1.54, 6.52, 9.96], [-3.08, 5.43, 9.94], [-3.08, 4.35, 11.48], [-1.54, 7.62, 11.48], [-1.54, 6.53, 13.02], [-3.08, 5.44, 13.02], [-3.08, 4.35, 14.56], [-1.54, 7.61, 14.56], [-1.54, 6.53, 16.09], [-3.08, 5.44, 16.09], [-3.08, 4.35, 17.63], [-1.54, 7.61, 17.63], [-1.53, 6.53, 19.17], [-3.07, 5.45, 19.16], [-3.08, 4.35, 20.66], [-1.54, 7.61, 20.7], [-1.53, 6.52, 22.25], [-3.08, 5.47, 22.22], [-3.14, 4.15, 23.46], [-1.57, 7.64, 23.75], [-4.62, 6.3, 7.12], [-3.08, 9.83, 6.89], [-3.08, 8.7, 8.36], [-4.62, 7.64, 8.39], [-4.62, 6.52, 9.96], [-3.08, 9.79, 9.94], [-3.08, 8.7, 11.48], [-4.62, 7.62, 11.48], [-4.61, 6.53, 13.02], [-3.08, 9.79, 13.02], [-3.08, 8.7, 14.56], [-4.61, 7.61, 14.56], [-4.61, 6.53, 16.09], [-3.08, 9.79, 16.09], [-3.08, 8.7, 17.63], [-4.61, 7.61, 17.63], [-4.62, 6.54, 19.17], [-3.07, 9.8, 19.16], [-3.08, 8.72, 20.69], [-4.61, 7.62, 20.69], [-4.64, 6.57, 22.28], [-3.08, 9.83, 22.21], [-3.12, 8.64, 23.61], [-4.6, 7.65, 23.71], [-7.69, 10.65, 7.12], [-0.0, 1.13, 6.89], [-0.0, 0.0, 8.36], [1.54, 3.29, 8.39], [-7.69, 10.87, 9.96], [-0.0, 1.08, 9.94], [-0.0, 0.0, 11.48], [1.54, 3.27, 11.48], [-7.69, 10.88, 13.02], [-0.0, 1.09, 13.02], [-9.23, 8.7, 14.56], [1.54, 3.26, 14.56], [1.54, 2.18, 16.09], [0.0, 1.09, 16.09], [0.0, 0.0, 17.63], [1.54, 3.26, 17.63], [-7.68, 10.87, 19.17], [-0.0, 1.09, 19.16], [-6.14, 13.03, 20.69], [1.54, 3.25, 20.68], [-7.68, 10.87, 22.27], [0.01, 1.09, 22.21], [-6.18, 12.99, 23.68], [1.54, 3.27, 23.7], [-1.54, 1.95, 7.12], [-0.0, 5.48, 6.89], [-0.0, 4.35, 8.36], [-1.54, 3.29, 8.39], [-1.54, 2.17, 9.96], [-0.0, 5.43, 9.94], [-0.0, 4.35, 11.48], [-1.54, 3.27, 11.48], [-1.54, 2.18, 13.02], [0.0, 5.44, 13.02], [0.0, 4.35, 14.56], [-1.54, 3.26, 14.56], [-1.54, 2.18, 16.09], [0.0, 5.44, 16.09], [0.0, 4.35, 17.63], [-1.54, 3.26, 17.63], [-1.53, 2.17, 19.15], [0.0, 5.44, 19.16], [0.02, 4.34, 20.68], [-1.53, 3.26, 20.69], [-1.53, 2.14, 22.18], [-0.0, 5.43, 22.22], [0.06, 4.31, 23.75], [-1.55, 3.29, 23.77], [-7.27, 11.45, 44.31], [-3.5, 8.68, 43.64], [-4.56, 10.37, 43.66], [-6.23, 10.65, 43.26], [-5.14, 5.45, 42.99], [-6.19, 7.06, 42.55], [-6.98, 9.04, 42.68], [-4.44, 8.01, 42.03], [-8.62, 9.09, 41.91], [-6.06, 11.69, 41.72], [-3.66, 10.54, 40.74], [-4.23, 8.82, 40.54], [-3.84, 5.5, 40.38], [-5.9, 8.84, 39.86], [-6.78, 10.8, 39.74], [-3.17, 8.21, 39.3], [-6.66, 7.29, 39.31], [-5.22, 11.78, 38.88], [-4.56, 4.86, 38.55], [-5.57, 6.67, 38.12], [-7.53, 10.25, 37.82], [-3.93, 7.71, 37.39], [-4.81, 9.5, 37.06], [-6.45, 9.66, 36.6], [-2.24, 8.69, 36.65], [-6.31, 6.14, 36.25], [-7.22, 8.11, 36.06], [-4.6, 7.05, 35.59], [-5.82, 12.47, 35.38], [-6.39, 10.75, 35.15], [-3.86, 9.59, 34.33], [-4.43, 7.87, 34.09], [-8.72, 8.93, 33.89], [-6.11, 7.88, 33.41], [-7.01, 9.84, 33.22], [-3.4, 7.29, 32.82], [-3.8, 10.67, 32.87], [-5.44, 10.83, 32.41], [-6.32, 12.62, 32.08], [-5.79, 5.73, 31.65], [-7.75, 9.31, 31.35], [-4.15, 6.77, 30.92], [-4.99, 8.54, 30.57], [-6.65, 8.63, 30.19], [-2.45, 7.81, 30.12], [-3.42, 9.59, 29.71], [-7.44, 7.11, 29.57], [-4.83, 6.24, 28.98], [-6.04, 11.39, 28.9], [-6.56, 9.67, 28.73], [-4.19, 8.82, 27.4], [-4.69, 7.06, 27.46], [-5.73, 11.9, 27.25], [-6.34, 7.14, 26.77], [-7.33, 8.92, 26.94], [-3.47, 6.2, 26.51], [-4.29, 10.25, 25.9], [-6.0, 9.62, 25.34], [-6.99, 11.64, 25.72], [-2.96, 9.38, 25.11], [-2.66, 7.1, 44.31], [1.12, 4.33, 43.64], [0.05, 6.02, 43.66], [-1.62, 6.3, 43.26], [-0.52, 1.1, 42.99], [-1.58, 2.7, 42.55], [-2.36, 4.69, 42.68], [0.18, 3.66, 42.03], [-4.01, 4.74, 41.91], [-1.44, 7.34, 41.72], [0.95, 6.19, 40.74], [0.39, 4.47, 40.54], [0.78, 1.15, 40.38], [-1.28, 4.49, 39.86], [-2.17, 6.45, 39.74], [1.44, 3.86, 39.3], [-2.05, 2.94, 39.31], [-0.6, 7.43, 38.88], [0.05, 0.51, 38.55], [-0.96, 2.32, 38.12], [-2.92, 5.9, 37.82], [0.68, 3.36, 37.39], [-0.2, 5.15, 37.06], [-1.83, 5.31, 36.6], [2.38, 4.34, 36.65], [-1.7, 1.79, 36.25], [-2.6, 3.76, 36.06], [0.01, 2.7, 35.59], [-1.2, 8.12, 35.38], [-1.77, 6.4, 35.15], [0.75, 5.24, 34.33], [0.18, 3.52, 34.09], [-4.11, 4.58, 33.89], [-1.49, 3.53, 33.41], [-2.4, 5.49, 33.22], [1.22, 2.94, 32.82], [0.81, 6.32, 32.87], [-0.82, 6.48, 32.41], [-1.7, 8.27, 32.08], [-1.18, 1.38, 31.65], [-3.13, 4.96, 31.35], [0.47, 2.42, 30.92], [-0.37, 4.19, 30.71], [-1.99, 4.3, 30.25], [2.2, 3.37, 30.13], [1.18, 5.16, 29.71], [-2.78, 2.81, 29.57], [-0.27, 1.81, 29.17], [-1.38, 7.1, 28.96], [-1.94, 5.41, 28.82], [0.56, 4.43, 27.97], [0.01, 2.82, 27.81], [-1.21, 7.82, 27.4], [-1.53, 2.96, 26.77], [-2.68, 4.56, 27.19], [1.08, 1.94, 26.8], [-1.59, 2.02, 25.25], [0.06, 5.3, 25.1], [-2.31, 7.59, 25.85], [-0.31, 0.77, 25.13]], "relaxed_positions_A": [[-4.62, 10.65, 7.12], [-6.15, 9.83, 6.89], [-6.15, 8.7, 8.36], [-7.69, 7.64, 8.39], [-4.62, 10.87, 9.96], [-6.15, 9.79, 9.94], [-6.15, 8.7, 11.48], [-7.69, 7.62, 11.48], [-4.61, 10.88, 13.02], [-6.15, 9.79, 13.02], [-6.15, 8.7, 14.56], [-7.69, 7.61, 14.56], [-4.61, 10.88, 16.09], [-6.15, 9.79, 16.09], [-6.15, 8.7, 17.63], [-7.69, 7.61, 17.63], [-4.61, 10.88, 19.18], [-6.15, 9.79, 19.18], [-6.13, 8.72, 20.74], [-7.68, 7.64, 20.74], [-4.59, 10.89, 22.27], [-6.13, 9.81, 22.32], [-6.01, 8.69, 23.85], [-7.63, 7.67, 23.92], [-1.54, 6.3, 7.12], [-3.08, 5.48, 6.89], [-3.08, 4.35, 8.36], [-1.54, 7.64, 8.39], [-1.54, 6.52, 9.96], [-3.08, 5.43, 9.94], [-3.08, 4.35, 11.48], [-1.54, 7.62, 11.48], [-1.54, 6.53, 13.02], [-3.08, 5.44, 13.02], [-3.08, 4.35, 14.56], [-1.54, 7.61, 14.56], [-1.54, 6.53, 16.09], [-3.08, 5.44, 16.09], [-3.08, 4.35, 17.63], [-1.54, 7.61, 17.63], [-1.53, 6.53, 19.17], [-3.07, 5.44, 19.16], [-3.08, 4.35, 20.68], [-1.53, 7.61, 20.72], [-1.52, 6.53, 22.29], [-3.06, 5.47, 22.23], [-3.16, 4.21, 23.52], [-1.55, 7.64, 23.8], [-4.62, 6.3, 7.12], [-3.08, 9.83, 6.89], [-3.08, 8.7, 8.36], [-4.62, 7.64, 8.39], [-4.62, 6.52, 9.96], [-3.08, 9.79, 9.94], [-3.08, 8.7, 11.48], [-4.62, 7.62, 11.48], [-4.61, 6.53, 13.02], [-3.08, 9.79, 13.02], [-3.08, 8.7, 14.56], [-4.61, 7.61, 14.56], [-4.61, 6.53, 16.09], [-3.08, 9.79, 16.09], [-3.08, 8.7, 17.63], [-4.61, 7.61, 17.63], [-4.62, 6.54, 19.17], [-3.07, 9.8, 19.16], [-3.08, 8.71, 20.69], [-4.6, 7.62, 20.69], [-4.62, 6.56, 22.27], [-3.06, 9.83, 22.21], [-3.09, 8.62, 23.62], [-4.57, 7.62, 23.72], [-7.69, 10.65, 7.12], [-0.0, 1.13, 6.89], [-0.0, 0.0, 8.36], [1.54, 3.29, 8.39], [-7.69, 10.87, 9.96], [-0.0, 1.08, 9.94], [-0.0, 0.0, 11.48], [1.54, 3.27, 11.48], [-7.69, 10.88, 13.02], [0.0, 1.09, 13.02], [-9.23, 8.7, 14.56], [1.54, 3.26, 14.56], [1.54, 2.18, 16.09], [0.0, 1.09, 16.09], [0.0, 0.0, 17.63], [1.54, 3.26, 17.63], [-7.68, 10.88, 19.18], [0.0, 1.08, 19.17], [-6.15, 13.05, 20.71], [1.55, 3.25, 20.72], [-7.68, 10.88, 22.32], [0.02, 1.08, 22.26], [-6.21, 12.97, 23.75], [1.53, 3.25, 23.78], [-1.54, 1.95, 7.12], [-0.0, 5.48, 6.89], [-0.0, 4.35, 8.36], [-1.54, 3.29, 8.39], [-1.54, 2.17, 9.96], [-0.0, 5.43, 9.94], [-0.0, 4.35, 11.48], [-1.54, 3.27, 11.48], [-1.54, 2.18, 13.02], [0.0, 5.44, 13.02], [0.0, 4.35, 14.56], [-1.54, 3.26, 14.56], [-1.54, 2.18, 16.09], [0.0, 5.44, 16.09], [0.0, 4.35, 17.63], [-1.54, 3.26, 17.63], [-1.53, 2.17, 19.16], [0.0, 5.44, 19.17], [0.02, 4.34, 20.7], [-1.53, 3.26, 20.7], [-1.52, 2.14, 22.19], [0.0, 5.44, 22.25], [0.07, 4.31, 23.75], [-1.55, 3.33, 23.76], [-7.36, 11.24, 44.31], [-3.59, 8.47, 43.64], [-4.65, 10.15, 43.65], [-6.32, 10.44, 43.25], [-5.22, 5.23, 42.98], [-6.28, 6.84, 42.54], [-7.07, 8.83, 42.68], [-4.53, 7.8, 42.02], [-8.71, 8.87, 41.91], [-6.15, 11.48, 41.71], [-3.75, 10.32, 40.73], [-4.32, 8.61, 40.53], [-3.93, 5.29, 40.37], [-5.99, 8.63, 39.86], [-6.87, 10.59, 39.74], [-3.26, 8.0, 39.3], [-6.75, 7.08, 39.31], [-5.31, 11.56, 38.88], [-4.65, 4.65, 38.55], [-5.66, 6.46, 38.12], [-7.62, 10.04, 37.82], [-4.02, 7.5, 37.39], [-4.9, 9.29, 37.06], [-6.54, 9.45, 36.6], [-2.33, 8.48, 36.65], [-6.4, 5.93, 36.25], [-7.31, 7.89, 36.06], [-4.69, 6.84, 35.58], [-5.9, 12.25, 35.38], [-6.47, 10.53, 35.14], [-3.95, 9.37, 34.32], [-4.52, 7.65, 34.09], [-8.81, 8.72, 33.88], [-6.19, 7.66, 33.4], [-7.1, 9.63, 33.22], [-3.49, 7.07, 32.82], [-3.89, 10.46, 32.87], [-5.52, 10.62, 32.41], [-6.41, 12.41, 32.08], [-5.88, 5.51, 31.65], [-7.84, 9.1, 31.35], [-4.24, 6.55, 30.92], [-5.07, 8.3, 30.6], [-6.7, 8.51, 30.17], [-2.53, 7.53, 30.18], [-3.57, 9.25, 29.6], [-7.46, 6.99, 29.55], [-4.98, 5.82, 29.0], [-6.05, 11.37, 28.88], [-6.51, 9.62, 28.73], [-4.08, 8.29, 27.69], [-4.85, 6.72, 27.54], [-5.82, 12.16, 27.35], [-6.48, 7.08, 26.74], [-7.21, 8.99, 26.93], [-3.68, 5.95, 26.44], [-4.32, 10.7, 25.36], [-5.84, 9.63, 25.3], [-7.44, 12.4, 26.23], [-3.08, 9.46, 25.08], [-2.74, 6.89, 44.31], [1.03, 4.12, 43.64], [-0.04, 5.8, 43.65], [-1.7, 6.09, 43.25], [-0.61, 0.88, 42.98], [-1.66, 2.49, 42.54], [-2.45, 4.48, 42.68], [0.09, 3.45, 42.02], [-4.1, 4.52, 41.91], [-1.53, 7.13, 41.71], [0.86, 5.97, 40.73], [0.3, 4.26, 40.53], [0.69, 0.94, 40.37], [-1.37, 4.28, 39.86], [-2.26, 6.24, 39.74], [1.35, 3.65, 39.3], [-2.14, 2.73, 39.31], [-0.69, 7.21, 38.88], [-0.04, 0.3, 38.55], [-1.05, 2.11, 38.12], [-3.01, 5.69, 37.82], [0.6, 3.15, 37.39], [-0.29, 4.94, 37.06], [-1.92, 5.1, 36.6], [2.29, 4.13, 36.65], [-1.79, 1.58, 36.25], [-2.69, 3.54, 36.06], [-0.08, 2.49, 35.58], [-1.29, 7.9, 35.38], [-1.86, 6.18, 35.14], [0.66, 5.02, 34.32], [0.09, 3.3, 34.09], [-4.2, 4.37, 33.88], [-1.58, 3.31, 33.4], [-2.49, 5.28, 33.22], [1.13, 2.72, 32.82], [0.73, 6.11, 32.87], [-0.91, 6.27, 32.41], [-1.79, 8.06, 32.08], [-1.27, 1.16, 31.65], [-3.22, 4.74, 31.35], [0.38, 2.2, 30.92], [-0.47, 3.98, 30.65], [-2.1, 4.1, 30.22], [2.11, 3.21, 30.14], [1.09, 4.98, 29.72], [-2.87, 2.6, 29.56], [-0.34, 1.6, 29.16], [-1.49, 6.9, 28.95], [-2.03, 5.19, 28.77], [0.58, 4.27, 27.9], [-0.05, 2.65, 27.84], [-1.3, 7.55, 27.37], [-1.56, 2.87, 26.77], [-2.84, 4.38, 27.16], [1.14, 1.98, 26.79], [-1.62, 2.08, 25.19], [0.12, 5.25, 25.15], [-2.79, 7.71, 26.12], [-0.32, 0.85, 25.14]], "largest_force_eV_per_A": 0.07}, "notes_on_the_results": {"warnings": ["Alone, the slab of SiC has states deep in its gap, as a face that isn't fully reconstructed does. Its bare levels, the dipole and the work may therefore be far from a real surface's, and so may the line-up where the crystals hardly bond.", "The joined cell has rearranged, moving an atom of Ge in MgGeO₃ by 2.0 Å, and another search could end elsewhere."]}, "run_times": ["structure search with the learned potential PET-MAD and D3 (240 atoms): 776 s on 16 vCPUs (AMD EPYC).", "r²SCAN+rVV10 potentials and edges of a bulk crystal in our DFT code, 2 runs (2 to 20 atoms): 6 to 7 s each on 16 vCPUs (AMD EPYC, Intel Xeon).", "HSE06 band edges of a bulk crystal in our DFT code, 2 runs (2 to 20 atoms): 8 to 10 s each on 16 vCPUs (AMD EPYC, Intel Xeon).", "r²SCAN+rVV10 relaxation of a slab in our DFT code, 3 runs (120 to 240 atoms): 81 to 716 s each on 16 vCPUs (AMD EPYC, Intel Xeon).", "r²SCAN+rVV10 single point of a slab in our DFT code, 3 runs (120 to 240 atoms): 29 to 206 s each on 16 vCPUs (AMD EPYC, Intel Xeon)."]}